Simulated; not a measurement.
{"series": "Ordered monolayers: R = octyl; bare Nb(110); 3.72 molecules per nm²", "what_changes": "the head", "about": "These values are gathered from the members' own records, and the series may have further members that aren't given here. A pair of members is compared in the methods that have both. The methods disagree on it if two put it in opposite orders, each by more than any stated margin, and it's otherwise too close to tell if one is within that margin. Signs are counted likewise. A percentage is null where the mean size is within the margin. Agreement between methods doesn't show that they're right.", "quantities": [{"quantity": "the energy of the equation, per molecule, in eV", "methods_and_checks": ["Plane-wave PAW DFT in VASP 6.6.1, at 0 K with no vibrations. rev-vdW-DF2 relaxed the structures, and r²SCAN+rVV10, optB88-vdW and BEEF-vdW are single points on those. These calculations missed our marks against measured monolayers, as their changes of work function are off by 69 to 87%, mostly too negative, and their energies are unchecked. A second, harder search of 55 random layers found a packing over 0.1 eV lower for 3 of them, by up to 0.3 eV (16%). It moved their changes of work function, which depend strongly on the packing, by about 0.14 eV (12%) on average, and by up to 1.6 eV."], "members": [{"member": "R–COOH → RCOO* + ½ H₂", "note": "A carboxylate has bent over, and binds through its carbon too, with two single C–O bonds. Its dipole is unlike the upright form's.", "rev-vdW-DF2": -3.85, "r²SCAN+rVV10": -4.14, "optB88-vdW": -4.13, "BEEF-vdW": -3.19}, {"member": "R–NH₂ → RNH₂*", "rev-vdW-DF2": -1.55, "r²SCAN+rVV10": -1.64, "optB88-vdW": -1.83, "BEEF-vdW": -1.16}, {"member": "R–PO(OH)₂ → RPO₃H* + ½ H₂", "rev-vdW-DF2": -3.7, "r²SCAN+rVV10": -3.95, "optB88-vdW": -4.09, "BEEF-vdW": -3.18}, {"member": "R–SH → RS* + ½ H₂", "rev-vdW-DF2": -3.34, "r²SCAN+rVV10": -3.57, "optB88-vdW": -3.51, "BEEF-vdW": -2.98}], "agreement": {"margin": 0.1, "all methods": {"on_each_member's_sign": {"agree": 4, "disagree": 0}, "on_each_pair's_order": {"agree": 5, "disagree": 0, "too_close_to_tell": 1}}, "r²SCAN+rVV10 against rev-vdW-DF2": {"on_each_member's_sign": {"agree": 4, "disagree": 0}, "on_each_pair's_order": {"agree": 6, "disagree": 0}, "mean_difference": -0.215, "mean_absolute_difference_as_percent_of_the_mean_size": 6.9, "mean_absolute_difference_in_changes_between_members_as_percent_of_their_mean_size": 8.5}, "optB88-vdW against rev-vdW-DF2": {"on_each_member's_sign": {"agree": 4, "disagree": 0}, "on_each_pair's_order": {"agree": 5, "disagree": 0, "too_close_to_tell": 1}, "mean_difference": -0.28, "mean_absolute_difference_as_percent_of_the_mean_size": 9.0, "mean_absolute_difference_in_changes_between_members_as_percent_of_their_mean_size": 9.1}, "BEEF-vdW against rev-vdW-DF2": {"on_each_member's_sign": {"agree": 4, "disagree": 0}, "on_each_pair's_order": {"agree": 5, "disagree": 0, "too_close_to_tell": 1}, "mean_difference": 0.483, "mean_absolute_difference_as_percent_of_the_mean_size": 15.5, "mean_absolute_difference_in_changes_between_members_as_percent_of_their_mean_size": 14.2}}}, {"quantity": "the change of work function, in eV", "methods_and_checks": ["Plane-wave PAW DFT in VASP 6.6.1, at 0 K with no vibrations. rev-vdW-DF2 relaxed the structures, and r²SCAN+rVV10, optB88-vdW and BEEF-vdW are single points on those. These calculations missed our marks against measured monolayers, as their changes of work function are off by 69 to 87%, mostly too negative, and their energies are unchecked. A second, harder search of 55 random layers found a packing over 0.1 eV lower for 3 of them, by up to 0.3 eV (16%). It moved their changes of work function, which depend strongly on the packing, by about 0.14 eV (12%) on average, and by up to 1.6 eV."], "members": [{"member": "R–COOH → RCOO* + ½ H₂", "note": "A carboxylate has bent over, and binds through its carbon too, with two single C–O bonds. Its dipole is unlike the upright form's.", "rev-vdW-DF2": -1.02, "r²SCAN+rVV10": -1.17, "optB88-vdW": -0.97, "BEEF-vdW": -0.89}, {"member": "R–NH₂ → RNH₂*", "rev-vdW-DF2": -2.34, "r²SCAN+rVV10": -2.49, "optB88-vdW": -2.34, "BEEF-vdW": -2.31}, {"member": "R–PO(OH)₂ → RPO₃H* + ½ H₂", "rev-vdW-DF2": -2.0, "r²SCAN+rVV10": -2.16, "optB88-vdW": -1.98, "BEEF-vdW": -1.91}, {"member": "R–SH → RS* + ½ H₂", "rev-vdW-DF2": -1.9, "r²SCAN+rVV10": -2.04, "optB88-vdW": -1.87, "BEEF-vdW": -1.79}], "agreement": {"margin": 0.3, "all methods": {"on_each_member's_sign": {"agree": 4, "disagree": 0}, "on_each_pair's_order": {"agree": 5, "disagree": 0, "too_close_to_tell": 1}}, "r²SCAN+rVV10 against rev-vdW-DF2": {"on_each_member's_sign": {"agree": 4, "disagree": 0}, "on_each_pair's_order": {"agree": 5, "disagree": 0, "too_close_to_tell": 1}, "mean_difference": -0.15, "mean_absolute_difference_as_percent_of_the_mean_size": 8.3, "mean_absolute_difference_in_changes_between_members_as_percent_of_their_mean_size": 1.5}, "optB88-vdW against rev-vdW-DF2": {"on_each_member's_sign": {"agree": 4, "disagree": 0}, "on_each_pair's_order": {"agree": 5, "disagree": 0, "too_close_to_tell": 1}, "mean_difference": 0.025, "mean_absolute_difference_as_percent_of_the_mean_size": 1.4, "mean_absolute_difference_in_changes_between_members_as_percent_of_their_mean_size": 3.9}, "BEEF-vdW against rev-vdW-DF2": {"on_each_member's_sign": {"agree": 4, "disagree": 0}, "on_each_pair's_order": {"agree": 5, "disagree": 0, "too_close_to_tell": 1}, "mean_difference": 0.09, "mean_absolute_difference_as_percent_of_the_mean_size": 5.0, "mean_absolute_difference_in_changes_between_members_as_percent_of_their_mean_size": 7.9}}}]}